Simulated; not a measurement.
{"formula": "SrPtAuSn2", "space_group": "P4/nmm", "property": "plasma frequency and Fermi velocity", "method": {"name": "r²SCAN", "program": "The DFT code and BoltzTraP2 26.3.1", "known_error": "In our tests on 28 metals, its plasma frequencies missed the measured ones by 13% in the median and were mostly too high, most of all in the magnets Fe and FeSn, at 1.7 and 2.6 times the measured."}, "notes": ["BoltzTraP2 interpolated the bands from 576 irreducible k-points. The sums over the Fermi surface are at 300 K, without spin–orbit coupling. The plasma frequency is Drude's, unscreened. All electrons are taken to have one mean free path λ, which isn't calculated. Correlations that make electrons heavier are left out."], "values": {"plasma_frequency_eV": 4.94, "rms_fermi_velocity_1e5_m_per_s": 7.52, "resistivity_times_mean_free_path_1e-16_ohm_m2": 15.8, "lowest_plasma_frequency_eV": 3.92, "highest_plasma_frequency_eV": 5.38, "resistivity_times_mean_free_path_along_best_axis_1e-16_ohm_m2": 13.3, "resistivity_times_mean_free_path_along_worst_axis_1e-16_ohm_m2": 25.4}, "structure": {"origin_choice": 2, "cell": {"a": 4.723, "c": 10.766}, "sites": [["Sr", "2c", 0.25, 0.25, 0.2459], ["Pt", "2c", 0.25, 0.25, 0.6194], ["Au", "2a", 0.75, 0.25, 0], ["Sn", "2b", 0.75, 0.25, 0.5], ["Sn", "2c", 0.25, 0.25, 0.8633]], "relaxed_in": "r²SCAN", "starting_structure": "a guess, made by putting other elements into another crystal's structure, and relaxing or resizing it with learned potentials"}, "ground_state": {"method": "r²SCAN", "program": "dft", "energy_above_hull_meV_per_atom": 0, "magnetic_order": "none"}, "notes_on_the_results": {"notes": ["The plasma frequency is 5.38 eV in the ab plane and 3.92 along c, with a root mean square of 4.94. On their own k-mesh, these sums have 0.40 states per eV and atom at the Fermi level.", "The resistivity times λ is 13.3 × 10⁻¹⁶ Ω m² in the ab plane and 25.4 along c, with a harmonic mean of 15.8."]}, "run_times": {"this_property": ["r²SCAN single point with band energies (10 atoms, 196 k-points, bands at 40 k-points): 21 s on 4 vCPUs (AMD EPYC).", "r²SCAN single point with band energies, 6 runs (10 atoms, 196 k-points): from 10 s (bands at 98 k-points) to 29 s (bands at 320 k-points) on 16 vCPUs (AMD EPYC), summing to 2.1 min.", "BoltzTraP2, band interpolation and Boltzmann transport, 4 runs (10 atoms, 6 bands): from 5 s (228 irreducible k-points) to 10 s (576 irreducible k-points) on 4 vCPUs (AMD EPYC), summing to 29 s.", "Together these used 36 vCPU-minutes."]}}